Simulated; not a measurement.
{"formula": "Ra4Ce3O10", "space_group": "I4/mmm", "property": "Bader charges", "method": {"name": "r²SCAN, with Bader's analysis of the density", "program": "our DFT code", "known_error": "In our tests on over 100 crystals, our DFT code's and VASP's mean charges of an element differed by 0.01 e in the median, and by about 0.3 e at most, in perchlorates, where our DFT code's match a calculation with all the electrons."}, "notes": ["Sites are numbered by element in the order of the structure's list, and are given only where an element's atoms differ by 0.05 e or more.", "A Bader charge is not an oxidation state: in a salt it's usually smaller, and in an alloy it also counts how the atoms share the space.", "Our own script averages the atoms' charges, and gives any maximum of the density on a bond between two like atoms of a non-metal or metalloid to those atoms.", "The values leave out spin–orbit coupling.", "The remaining notes are on the crystal's structure and ground state.", "Nearly all the compounds of Ra from which the hull is built are copies of like elements' compounds, so a missing competing phase is likelier than usual.", "The gap in r²SCAN is typically 20 to 30% too narrow, by our tests.", "With spin–orbit coupling a gap in r²SCAN is usually too narrow, so it needn't be nearer the real one than the gap without."], "values": {"mean_charges_e": {"Ra": 1.6, "Ce": 2.3, "O": -1.33}, "charges_of_unlike_sites_e": {"O1": -1.32, "O2": -1.31, "O3": -1.39, "O4": -1.32}, "mean_basin_volumes_Å3": {"Ra": 28.7, "Ce": 15.1, "O": 15.8}}, "structure": {"cell": {"a": 4.482, "c": 31.711}, "sites": [["Ra", "4e", 0, 0, 0.2959], ["Ra", "4e", 0, 0, 0.4303], ["Ce", "2a", 0, 0, 0], ["Ce", "4e", 0, 0, 0.1415], ["O", "4c", 0, 0.5, 0], ["O", "4e", 0, 0, 0.0704], ["O", "4e", 0, 0, 0.2117], ["O", "8g", 0, 0.5, 0.1404]], "relaxed_in": "r²SCAN", "starting_structure": "a guess, made by putting other elements into another crystal's structure, with its cell estimated from like compounds, by learned potentials and a fit to DFT's volumes"}, "ground_state": {"method": "r²SCAN", "program": "our DFT code", "energy_above_hull_meV_per_atom": 3, "magnetic_order": "none"}, "run_times": {"this_property": ["Our DFT code, r²SCAN single point with Bader charges (17 atoms, 144 k-points): 1.8 min on 4 vCPUs (Intel Xeon)."]}}